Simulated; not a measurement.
{"series": "Pairs of F on a site of O with a defect on a site of Zr in polar Hf0.5Zr0.5O2 with its cations ordered, at the charge -2", "what_changes": "the partner", "about": "These values are gathered from the members' own records, and the series may have further members that aren't given here. A pair of members is compared in the methods that have both. The methods disagree on it if two put it in opposite orders, each by more than any stated margin, and it's otherwise too close to tell if one is within that margin. Signs are counted likewise. A percentage is null where the mean size is within the margin. Agreement between methods doesn't show that they're right.", "quantities": [{"quantity": "the relaxation volume with the Fermi level tied to the valence band's edge, in Å³", "methods_and_checks": ["Plane-wave PAW DFT, from supercells' stresses, with each method on its own lattice. Against measurements, and as a share of their mean size, HSE06 missed the volumes of 12 dopants in Si, Ge, GaAs and diamond by 20% on average, the pressure shifts of 16 levels in Si, Ge, GaAs and InP by 19%, and the traceless dipoles of 6 defects in Si and diamond by 26%, with every clear sign right. Most of those levels' shifts are largely the band's own. No other host was checked, and so no oxide or nitride."], "members": [{"member": "Al on a site of Zr", "HSE06": 2.8, "DD-r²SCAN": 2.5, "r²SCAN": 2.5}, {"member": "Y on a site of Zr", "HSE06": 10.3, "DD-r²SCAN": 10.4, "r²SCAN": 10.4}], "agreement": {"margin": 0.7, "all methods": {"on_each_member's_sign": {"agree": 2, "disagree": 0}, "on_each_pair's_order": {"agree": 1, "disagree": 0}}, "DD-r²SCAN against HSE06": {"on_each_member's_sign": {"agree": 2, "disagree": 0}, "on_each_pair's_order": {"agree": 1, "disagree": 0}, "mean_difference": -0.1, "mean_absolute_difference_as_percent_of_the_mean_size": 3.1, "mean_absolute_difference_in_changes_between_members_as_percent_of_their_mean_size": 5.3}, "r²SCAN against HSE06": {"on_each_member's_sign": {"agree": 2, "disagree": 0}, "on_each_pair's_order": {"agree": 1, "disagree": 0}, "mean_difference": -0.1, "mean_absolute_difference_as_percent_of_the_mean_size": 3.1, "mean_absolute_difference_in_changes_between_members_as_percent_of_their_mean_size": 5.3}}}]}